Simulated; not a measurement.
{"series": "Thermal ALD on Ir(100) from Ir(MeCp)(chd)", "what_changes": "the co-reactant", "about": "These values are gathered from the members' own records, and the series may have further members that aren't given here. A pair of members is compared in the methods that have both. The methods disagree on it if two put it in opposite orders, each by more than any stated margin, and it's otherwise too close to tell if one is within that margin. Signs are counted likewise. A percentage is null where the mean size is within the margin. Agreement between methods doesn't show that they're right.", "quantities": [{"quantity": "the lowest temperature at which the film grows, limited or not, in K", "methods_and_checks": ["Our own mean-field simulations of thermal ALD on one face of the film, every 25 °C from 50 to 650 °C, with rate constants from plane-wave DFT: rev-vdW-DF2's structures and vibrations, and each functional's single points. Doses are 10 Pa of the precursor for 2 s and 100 Pa of each co-reactant for 10 s. optB88-vdW is close kin to rev-vdW-DF2, and RPBE has no dispersion, which can give a molecule a false barrier to landing. The model has only the film's own surface and buries free carbon only where a quantity says so, so it can miss the decomposition that ends a real window. It assumes that by-products never return, so that an uphill cycle can run, that a dose of Si or B limits itself, and that just one layer of a compound film can react in a cycle, and mixes freely. It also assumes that H and a co-reactant's own species don't crowd the precursor's, though in DFT's layers they do. Many windows rest on that, so a note gives rev-vdW-DF2's value with shared crowding where it differs. Each cycle has its own list of steps, whose choice can change a carbon-bearing precursor's growth hundreds of times, and decide whether there is any. A full layer can jam, since a step's products need their whole size in it, which can give a false lack of growth. Growth can be very sensitive to those sizes: making one residue 7% smaller cut one cycle's a hundredfold, and giving fragments that differ only in H their own sizes, in place of one, moved some onsets by over 200 K, in several functionals alike. Growth counts as the film's where it's near its composition, the precursor doesn't go on depositing with its residues, and no one foreign solid stays favoured, with over one atom a nm² of its foreign elements on the face, through all the doses (in unlimited growth, the precursor's) of the last cycle, or of most of the last ones where they swing. One usually is after some dose, so a real film may be impure. Growth doesn't count as self-limited where a longer dose of the precursor, or of a co-reactant with Al or Zn, was found to raise the deposit steeply, to several layers. All four functionals put every checked deposition from a halide, a carbonyl or RuO4 too far uphill, by about half of its enthalpy's mean size, so a lack of growth, or etching, may be false even where they agree. This model missed our pass mark against published processes (70% of each outcome right, and temperatures within 50 K, better than guessing their median and 75% in order). So did an earlier version, whose cases guided its changes. It ran at its own doses, on flat faces, and is fitted to no case, but wasn't built blind to any. Growth counted, self-limited or not, at any temperature that the paper tried, unless one foreign solid stayed favoured. The figures are rev-vdW-DF2's. Its new cases are too few for a pass. Of 6 processes that grew the metal, it grew it in 3, but all of those are just old cases with one more dose. In 6 that grew an oxide or a nitride, it grew no metal, but nothing else either. For 7 precursors, its temperatures of decomposition were a mean 219 K from the published ones (42% of the absolute temperature; +162 K with its sign), or 120 K (23%; +40 K) if their carbon can become graphite, against 85 K for guessing their median. Many of the published ones are only upper bounds, and one is disputed. On the old cases, which are no test of the changes, it grew the metal in 19 of the 24 that did (RPBE in 4, and rev-vdW-DF2 in 2 if every adsorbate crowds every other), and wrongly in 3 of the 11 that didn't. It was off by 78 K (16%; +58 K) in 18 lowest reported temperatures of growth, against 47 K for guessing, and by 267 K (50%; +255 K) in 8 of decomposition, or 126 K (24%; +37 K) with graphite, against 86 K. Temperatures outside 50 to 650 °C count as those ends, and without graphite 9 of the 15 precursors didn't decompose below 650 °C. Most of the processes that grew the metal burn the ligands of Ru, Rh or Ir, and none confirms the model's growth from a chloride, or of a silicide or an aluminide. The model also missed our pass mark on published processes for Co, Cu, Ni, Pt, W and four nitrides, with no silicide or aluminide among them. They were listed beforehand, but the model was then changed after runs on closely related cycles, and a few weren't calculated. In rev-vdW-DF2 it grew the metal in 13 of 15 that did (7 if every adsorbate crowds every other, and 4 in RPBE), though two of those were only a Cu precursor's own decomposition. The count stayed at 13 until more of nitrogen's steps were added, which made it 14, but that came after these results had been seen, so the gain is no test. It grew the metal in just 2 of 12 more that had been set aside as poorer tests. It grew a conducting nitride in 2 of 10 that did, and only from 450 °C. Of 28 that gave an oxide, another nitride or nothing, it wrongly grew the conductor in 11 (4 with that crowding), and nothing in 14. With O₂ or O₃ as the only co-reactant, all 12 processes of Co, Cu, Ni and W really gave oxides, but it gave the metal in 7. It was off by a mean 122 K (23% of the absolute temperature; +89 K with its sign) in 11 lowest reported temperatures of growth, most of all on the nitrides, against 79 K for guessing their median. In 11 temperatures of decomposition, many only bounds and none on Cu or Ni, it was off by 264 K (51%; +264 K), or 135 K (26%; +84 K) with graphite, against 66 K. Those figures count as 650 °C the 2 that didn't grow below that, and the 7 that didn't decompose (1 with graphite)."], "members": [{"member": "CH3OH", "note": "None up to 923 K in rev-vdW-DF2, r²SCAN+rVV10, optB88-vdW and RPBE. The cycles already deposit from 923 K in rev-vdW-DF2 (solid C) and 773 K in optB88-vdW (solid C), and only the favouring of that solid keeps this from counting. How much of it would form wasn't calculated. As the precursor lands, a ligand already lets go of much of its hold on the metal, so its binding includes that, and its first barriers aren't those of the whole molecule. Whether a search finds such a form is partly chance, and can make similar precursors' binding differ by over 2 eV. The precursor's carbon has no sink in the model's main runs, so any that stays shuts the face, and limits the growth by assumption. A lack of deposition by the precursor alone, or a window's upper end, is therefore no sign that it's stable. Only bare C atoms and chains become graphite, so any other fragments can jam the face, and delay that by over 100 K. At 150 to 175 °C in optB88-vdW the cycles don't settle, but swing, and their mean is given. Such swings need the model's uniform layer, and may not be real."}, {"member": "H2", "note": "With shared crowding, 648 K. The cycles already deposit from 448 K in optB88-vdW (solid C) and 598 K in RPBE (solid C), and only the favouring of that solid keeps this from counting. How much of it would form wasn't calculated. The model keeps such atoms on top, for another dose to remove, so a real film may be less pure, or that solid. As the precursor lands, a ligand already lets go of much of its hold on the metal, so its binding includes that, and its first barriers aren't those of the whole molecule. Whether a search finds such a form is partly chance, and can make similar precursors' binding differ by over 2 eV. The precursor's carbon has no sink in the model's main runs, so any that stays shuts the face, and limits the growth by assumption. A lack of deposition by the precursor alone, or a window's upper end, is therefore no sign that it's stable. Only bare C atoms and chains become graphite, so any other fragments can jam the face, and delay that by over 100 K.", "rev-vdW-DF2": 523.0, "r²SCAN+rVV10": 548.0, "optB88-vdW": 523.0, "RPBE": 873.0}, {"member": "H2O", "note": "The model keeps such atoms on top, for another dose to remove, so a real film may be less pure, or that solid. As the precursor lands, a ligand already lets go of much of its hold on the metal, so its binding includes that, and its first barriers aren't those of the whole molecule. Whether a search finds such a form is partly chance, and can make similar precursors' binding differ by over 2 eV. The precursor's carbon has no sink in the model's main runs, so any that stays shuts the face, and limits the growth by assumption. A lack of deposition by the precursor alone, or a window's upper end, is therefore no sign that it's stable. Only bare C atoms and chains become graphite, so any other fragments can jam the face, and delay that by over 100 K.", "rev-vdW-DF2": 523.0, "r²SCAN+rVV10": 548.0, "optB88-vdW": 523.0, "RPBE": 498.0}, {"member": "HCOOH", "note": "With shared crowding, none. The cycles already deposit from 648 K in rev-vdW-DF2 (solid C), 698 K in r²SCAN+rVV10 (solid C), 598 K in optB88-vdW (solid C) and 548 K in RPBE (solid C), and only the favouring of that solid keeps this from counting. How much of it would form wasn't calculated. As the precursor lands, a ligand already lets go of much of its hold on the metal, so its binding includes that, and its first barriers aren't those of the whole molecule. Whether a search finds such a form is partly chance, and can make similar precursors' binding differ by over 2 eV. The precursor's carbon has no sink in the model's main runs, so any that stays shuts the face, and limits the growth by assumption. A lack of deposition by the precursor alone, or a window's upper end, is therefore no sign that it's stable. Only bare C atoms and chains become graphite, so any other fragments can jam the face, and delay that by over 100 K. At 175 and 350 °C in optB88-vdW the cycles don't settle, but swing, and their mean is given. Such swings need the model's uniform layer, and may not be real.", "rev-vdW-DF2": 798.0, "r²SCAN+rVV10": 898.0, "optB88-vdW": 798.0, "RPBE": 573.0}, {"member": "N2H4", "note": "With shared crowding, 773 K. The cycles already deposit from 573 K in rev-vdW-DF2 (solid C), 598 K in r²SCAN+rVV10 (solid C), 473 K in optB88-vdW (solid C) and 573 K in RPBE (solid C), and only the favouring of that solid keeps this from counting. How much of it would form wasn't calculated. At 375 °C rev-vdW-DF2 favours solid C after Ir(MeCp)(chd), by 0.95 eV an atom. The model keeps such atoms on top, for another dose to remove, so a real film may be less pure, or that solid. As the precursor lands, a ligand already lets go of much of its hold on the metal, so its binding includes that, and its first barriers aren't those of the whole molecule. Whether a search finds such a form is partly chance, and can make similar precursors' binding differ by over 2 eV. The precursor's carbon has no sink in the model's main runs, so any that stays shuts the face, and limits the growth by assumption. A lack of deposition by the precursor alone, or a window's upper end, is therefore no sign that it's stable. Only bare C atoms and chains become graphite, so any other fragments can jam the face, and delay that by over 100 K. Such swings need the model's uniform layer, and may not be real.", "rev-vdW-DF2": 598.0, "r²SCAN+rVV10": 623.0, "optB88-vdW": 623.0, "RPBE": 598.0}, {"member": "NH3", "note": "With shared crowding, none. The cycles already deposit from 573 K in rev-vdW-DF2 (solid C), 623 K in r²SCAN+rVV10 (solid C) and 523 K in optB88-vdW (solid C), and only the favouring of that solid keeps this from counting. How much of it would form wasn't calculated. At 400 °C rev-vdW-DF2 favours solid C after Ir(MeCp)(chd), by 0.93 eV an atom. The model keeps such atoms on top, for another dose to remove, so a real film may be less pure, or that solid. As the precursor lands, a ligand already lets go of much of its hold on the metal, so its binding includes that, and its first barriers aren't those of the whole molecule. Whether a search finds such a form is partly chance, and can make similar precursors' binding differ by over 2 eV. The precursor's carbon has no sink in the model's main runs, so any that stays shuts the face, and limits the growth by assumption. A lack of deposition by the precursor alone, or a window's upper end, is therefore no sign that it's stable. Only bare C atoms and chains become graphite, so any other fragments can jam the face, and delay that by over 100 K. At 350 to 375 °C in rev-vdW-DF2 the cycles don't settle, but swing, and their mean is given. Such swings need the model's uniform layer, and may not be real.", "rev-vdW-DF2": 648.0, "r²SCAN+rVV10": 673.0, "optB88-vdW": 648.0, "RPBE": 748.0}, {"member": "O2", "note": "None up to 923 K in RPBE. With shared crowding, none. The cycles already deposit from 423 K in optB88-vdW (solid IrO2), and only the favouring of that solid keeps this from counting. How much of it would form wasn't calculated. At 300 °C rev-vdW-DF2 favours solid C after Ir(MeCp)(chd), by 0.81 eV an atom; and IrO2 after O2, by 0.42 eV an atom. The model keeps such atoms on top, for another dose to remove, so a real film may be less pure, or that solid. Its outcome depends on steps whose tops weren't found. As the precursor lands, a ligand already lets go of much of its hold on the metal, so its binding includes that, and its first barriers aren't those of the whole molecule. Whether a search finds such a form is partly chance, and can make similar precursors' binding differ by over 2 eV. The precursor's carbon has no sink in the model's main runs, so any that stays shuts the face, and limits the growth by assumption. A lack of deposition by the precursor alone, or a window's upper end, is therefore no sign that it's stable. Only bare C atoms and chains become graphite, so any other fragments can jam the face, and delay that by over 100 K. That rate is an upper bound, and the pressure can be several powers of ten off, so any etching, onset or end of growth there is unsure. At 175 °C in rev-vdW-DF2 the cycles don't settle, but swing, and their mean is given. Such swings need the model's uniform layer, and may not be real. Up to 400 °C the film is etched as IrO3 in only some functionals (400 °C in rev-vdW-DF2; 50 to 400 °C in RPBE), so that may be their error. At 50 °C that gas's vapour pressure is about 1e-21 Pa in rev-vdW-DF2, 1e-30 Pa in r²SCAN+rVV10, 1e-22 Pa in optB88-vdW and 1e2 Pa in RPBE.", "rev-vdW-DF2": 448.0, "r²SCAN+rVV10": 448.0, "optB88-vdW": 448.0}, {"member": "O2 and then H2", "note": "None up to 923 K in RPBE. Perhaps lower in optB88-vdW. With shared crowding, 323 K. At 250 °C rev-vdW-DF2 favours solid C after Ir(MeCp)(chd), by 0.97 eV an atom; and IrO2 after O2, by 0.47 eV an atom. The model keeps such atoms on top, for another dose to remove, so a real film may be less pure, or that solid. As the precursor lands, a ligand already lets go of much of its hold on the metal, so its binding includes that, and its first barriers aren't those of the whole molecule. Whether a search finds such a form is partly chance, and can make similar precursors' binding differ by over 2 eV. The precursor's carbon has no sink in the model's main runs, so any that stays shuts the face, and limits the growth by assumption. A lack of deposition by the precursor alone, or a window's upper end, is therefore no sign that it's stable. Only bare C atoms and chains become graphite, so any other fragments can jam the face, and delay that by over 100 K. That rate is an upper bound, and the pressure can be several powers of ten off, so any etching, onset or end of growth there is unsure. Up to 400 °C the film is etched as IrO3 in only some functionals (400 °C in rev-vdW-DF2; 50 to 400 °C in RPBE), so that may be their error. At 50 °C that gas's vapour pressure is about 1e-21 Pa in rev-vdW-DF2, 1e-30 Pa in r²SCAN+rVV10, 1e-22 Pa in optB88-vdW and 1e2 Pa in RPBE.", "rev-vdW-DF2": 398.0, "r²SCAN+rVV10": 448.0, "optB88-vdW": 323.0}, {"member": "O3", "note": "None up to 923 K in RPBE. With shared crowding, none. The cycles already deposit from 423 K in optB88-vdW (solid IrO2), and only the favouring of that solid keeps this from counting. How much of it would form wasn't calculated. At 300 °C rev-vdW-DF2 favours solid C after Ir(MeCp)(chd), by 0.81 eV an atom; and IrO2 after O3, by 0.43 eV an atom. The model keeps such atoms on top, for another dose to remove, so a real film may be less pure, or that solid. Its outcome depends on steps whose tops weren't found. As the precursor lands, a ligand already lets go of much of its hold on the metal, so its binding includes that, and its first barriers aren't those of the whole molecule. Whether a search finds such a form is partly chance, and can make similar precursors' binding differ by over 2 eV. The precursor's carbon has no sink in the model's main runs, so any that stays shuts the face, and limits the growth by assumption. A lack of deposition by the precursor alone, or a window's upper end, is therefore no sign that it's stable. Only bare C atoms and chains become graphite, so any other fragments can jam the face, and delay that by over 100 K. That rate is an upper bound, and the pressure can be several powers of ten off, so any etching, onset or end of growth there is unsure. At 175 °C in rev-vdW-DF2 the cycles don't settle, but swing, and their mean is given. Such swings need the model's uniform layer, and may not be real. Up to 400 °C the film is etched as IrO3 in only some functionals (400 °C in rev-vdW-DF2; 50 to 400 °C in RPBE), so that may be their error. At 50 °C that gas's vapour pressure is about 1e-21 Pa in rev-vdW-DF2, 1e-30 Pa in r²SCAN+rVV10, 1e-22 Pa in optB88-vdW and 1e2 Pa in RPBE.", "rev-vdW-DF2": 448.0, "r²SCAN+rVV10": 448.0, "optB88-vdW": 448.0}, {"member": "O3 and then H2", "note": "None up to 923 K in RPBE. Perhaps lower in optB88-vdW. With shared crowding, 323 K. At 250 °C rev-vdW-DF2 favours solid C after Ir(MeCp)(chd), by 0.97 eV an atom; and IrO2 after O3, by 0.47 eV an atom. The model keeps such atoms on top, for another dose to remove, so a real film may be less pure, or that solid. As the precursor lands, a ligand already lets go of much of its hold on the metal, so its binding includes that, and its first barriers aren't those of the whole molecule. Whether a search finds such a form is partly chance, and can make similar precursors' binding differ by over 2 eV. The precursor's carbon has no sink in the model's main runs, so any that stays shuts the face, and limits the growth by assumption. A lack of deposition by the precursor alone, or a window's upper end, is therefore no sign that it's stable. Only bare C atoms and chains become graphite, so any other fragments can jam the face, and delay that by over 100 K. That rate is an upper bound, and the pressure can be several powers of ten off, so any etching, onset or end of growth there is unsure. Up to 400 °C the film is etched as IrO3 in only some functionals (400 °C in rev-vdW-DF2; 50 to 400 °C in RPBE), so that may be their error. At 50 °C that gas's vapour pressure is about 1e-21 Pa in rev-vdW-DF2, 1e-30 Pa in r²SCAN+rVV10, 1e-22 Pa in optB88-vdW and 1e2 Pa in RPBE.", "rev-vdW-DF2": 398.0, "r²SCAN+rVV10": 448.0, "optB88-vdW": 323.0}], "agreement": {"margin": 25.0, "all methods but RPBE": {"on_each_member's_sign": {"agree": 9, "disagree": 0}, "on_each_pair's_order": {"agree": 28, "disagree": 0, "too_close_to_tell": 8}}, "all methods": {"on_each_member's_sign": {"agree": 9, "disagree": 0}, "on_each_pair's_order": {"agree": 23, "disagree": 4, "too_close_to_tell": 9}}, "r²SCAN+rVV10 against rev-vdW-DF2": {"on_each_member's_sign": {"agree": 9, "disagree": 0}, "on_each_pair's_order": {"agree": 29, "disagree": 0, "too_close_to_tell": 7}, "mean_difference": 33.3, "mean_absolute_difference_as_percent_of_the_mean_size": 6.3, "mean_absolute_difference_in_changes_between_members_as_percent_of_their_mean_size": 22.0}, "optB88-vdW against rev-vdW-DF2": {"on_each_member's_sign": {"agree": 9, "disagree": 0}, "on_each_pair's_order": {"agree": 32, "disagree": 0, "too_close_to_tell": 4}, "mean_difference": -13.9, "mean_absolute_difference_as_percent_of_the_mean_size": 3.7, "mean_absolute_difference_in_changes_between_members_as_percent_of_their_mean_size": 22.9}, "RPBE against rev-vdW-DF2": {"on_each_member's_sign": {"agree": 5, "disagree": 0}, "on_each_pair's_order": {"agree": 4, "disagree": 4, "too_close_to_tell": 2}, "mean_difference": 40.0, "mean_absolute_difference_as_percent_of_the_mean_size": 22.7, "mean_absolute_difference_in_changes_between_members_as_percent_of_their_mean_size": 188.9}}}, {"quantity": "the width of the film's window of self-limited growth up to 400 °C, in K (25 for each temperature in it)", "methods_and_checks": ["Our own mean-field simulations of thermal ALD on one face of the film, every 25 °C from 50 to 650 °C, with rate constants from plane-wave DFT: rev-vdW-DF2's structures and vibrations, and each functional's single points. Doses are 10 Pa of the precursor for 2 s and 100 Pa of each co-reactant for 10 s. optB88-vdW is close kin to rev-vdW-DF2, and RPBE has no dispersion, which can give a molecule a false barrier to landing. The model has only the film's own surface and buries free carbon only where a quantity says so, so it can miss the decomposition that ends a real window. It assumes that by-products never return, so that an uphill cycle can run, that a dose of Si or B limits itself, and that just one layer of a compound film can react in a cycle, and mixes freely. It also assumes that H and a co-reactant's own species don't crowd the precursor's, though in DFT's layers they do. Many windows rest on that, so a note gives rev-vdW-DF2's value with shared crowding where it differs. Each cycle has its own list of steps, whose choice can change a carbon-bearing precursor's growth hundreds of times, and decide whether there is any. A full layer can jam, since a step's products need their whole size in it, which can give a false lack of growth. Growth can be very sensitive to those sizes: making one residue 7% smaller cut one cycle's a hundredfold, and giving fragments that differ only in H their own sizes, in place of one, moved some onsets by over 200 K, in several functionals alike. Growth counts as the film's where it's near its composition, the precursor doesn't go on depositing with its residues, and no one foreign solid stays favoured, with over one atom a nm² of its foreign elements on the face, through all the doses (in unlimited growth, the precursor's) of the last cycle, or of most of the last ones where they swing. One usually is after some dose, so a real film may be impure. Growth doesn't count as self-limited where a longer dose of the precursor, or of a co-reactant with Al or Zn, was found to raise the deposit steeply, to several layers. All four functionals put every checked deposition from a halide, a carbonyl or RuO4 too far uphill, by about half of its enthalpy's mean size, so a lack of growth, or etching, may be false even where they agree. This model missed our pass mark against published processes (70% of each outcome right, and temperatures within 50 K, better than guessing their median and 75% in order). So did an earlier version, whose cases guided its changes. It ran at its own doses, on flat faces, and is fitted to no case, but wasn't built blind to any. Growth counted, self-limited or not, at any temperature that the paper tried, unless one foreign solid stayed favoured. The figures are rev-vdW-DF2's. Its new cases are too few for a pass. Of 6 processes that grew the metal, it grew it in 3, but all of those are just old cases with one more dose. In 6 that grew an oxide or a nitride, it grew no metal, but nothing else either. For 7 precursors, its temperatures of decomposition were a mean 219 K from the published ones (42% of the absolute temperature; +162 K with its sign), or 120 K (23%; +40 K) if their carbon can become graphite, against 85 K for guessing their median. Many of the published ones are only upper bounds, and one is disputed. On the old cases, which are no test of the changes, it grew the metal in 19 of the 24 that did (RPBE in 4, and rev-vdW-DF2 in 2 if every adsorbate crowds every other), and wrongly in 3 of the 11 that didn't. It was off by 78 K (16%; +58 K) in 18 lowest reported temperatures of growth, against 47 K for guessing, and by 267 K (50%; +255 K) in 8 of decomposition, or 126 K (24%; +37 K) with graphite, against 86 K. Temperatures outside 50 to 650 °C count as those ends, and without graphite 9 of the 15 precursors didn't decompose below 650 °C. Most of the processes that grew the metal burn the ligands of Ru, Rh or Ir, and none confirms the model's growth from a chloride, or of a silicide or an aluminide. The model also missed our pass mark on published processes for Co, Cu, Ni, Pt, W and four nitrides, with no silicide or aluminide among them. They were listed beforehand, but the model was then changed after runs on closely related cycles, and a few weren't calculated. In rev-vdW-DF2 it grew the metal in 13 of 15 that did (7 if every adsorbate crowds every other, and 4 in RPBE), though two of those were only a Cu precursor's own decomposition. The count stayed at 13 until more of nitrogen's steps were added, which made it 14, but that came after these results had been seen, so the gain is no test. It grew the metal in just 2 of 12 more that had been set aside as poorer tests. It grew a conducting nitride in 2 of 10 that did, and only from 450 °C. Of 28 that gave an oxide, another nitride or nothing, it wrongly grew the conductor in 11 (4 with that crowding), and nothing in 14. With O₂ or O₃ as the only co-reactant, all 12 processes of Co, Cu, Ni and W really gave oxides, but it gave the metal in 7. It was off by a mean 122 K (23% of the absolute temperature; +89 K with its sign) in 11 lowest reported temperatures of growth, most of all on the nitrides, against 79 K for guessing their median. In 11 temperatures of decomposition, many only bounds and none on Cu or Ni, it was off by 264 K (51%; +264 K), or 135 K (26%; +84 K) with graphite, against 66 K. Those figures count as 650 °C the 2 that didn't grow below that, and the 7 that didn't decompose (1 with graphite)."], "members": [{"member": "CH3OH", "note": "As the precursor lands, a ligand already lets go of much of its hold on the metal, so its binding includes that, and its first barriers aren't those of the whole molecule. Whether a search finds such a form is partly chance, and can make similar precursors' binding differ by over 2 eV. The precursor's carbon has no sink in the model's main runs, so any that stays shuts the face, and limits the growth by assumption. A lack of deposition by the precursor alone, or a window's upper end, is therefore no sign that it's stable. Only bare C atoms and chains become graphite, so any other fragments can jam the face, and delay that by over 100 K. At 150 to 175 °C in optB88-vdW the cycles don't settle, but swing, and their mean is given. Such swings need the model's uniform layer, and may not be real.", "rev-vdW-DF2": 0.0, "r²SCAN+rVV10": 0.0, "optB88-vdW": 0.0, "RPBE": 0.0}, {"member": "H2", "note": "With shared crowding, 50 K. The precursor's own deposition leaves 75 K of rev-vdW-DF2's window if its carbon can also become graphite with no barrier. The model keeps such atoms on top, for another dose to remove, so a real film may be less pure, or that solid. As the precursor lands, a ligand already lets go of much of its hold on the metal, so its binding includes that, and its first barriers aren't those of the whole molecule. Whether a search finds such a form is partly chance, and can make similar precursors' binding differ by over 2 eV. The precursor's carbon has no sink in the model's main runs, so any that stays shuts the face, and limits the growth by assumption. A lack of deposition by the precursor alone, or a window's upper end, is therefore no sign that it's stable. Only bare C atoms and chains become graphite, so any other fragments can jam the face, and delay that by over 100 K.", "rev-vdW-DF2": 175.0, "r²SCAN+rVV10": 150.0, "optB88-vdW": 175.0, "RPBE": 0.0}, {"member": "H2O", "note": "With shared crowding, 25 K. The precursor's own deposition leaves 75 K of rev-vdW-DF2's window if its carbon can also become graphite with no barrier. The model keeps such atoms on top, for another dose to remove, so a real film may be less pure, or that solid. As the precursor lands, a ligand already lets go of much of its hold on the metal, so its binding includes that, and its first barriers aren't those of the whole molecule. Whether a search finds such a form is partly chance, and can make similar precursors' binding differ by over 2 eV. The precursor's carbon has no sink in the model's main runs, so any that stays shuts the face, and limits the growth by assumption. A lack of deposition by the precursor alone, or a window's upper end, is therefore no sign that it's stable. Only bare C atoms and chains become graphite, so any other fragments can jam the face, and delay that by over 100 K.", "rev-vdW-DF2": 175.0, "r²SCAN+rVV10": 150.0, "optB88-vdW": 175.0, "RPBE": 200.0}, {"member": "HCOOH", "note": "As the precursor lands, a ligand already lets go of much of its hold on the metal, so its binding includes that, and its first barriers aren't those of the whole molecule. Whether a search finds such a form is partly chance, and can make similar precursors' binding differ by over 2 eV. The precursor's carbon has no sink in the model's main runs, so any that stays shuts the face, and limits the growth by assumption. A lack of deposition by the precursor alone, or a window's upper end, is therefore no sign that it's stable. Only bare C atoms and chains become graphite, so any other fragments can jam the face, and delay that by over 100 K. At 175 and 350 °C in optB88-vdW the cycles don't settle, but swing, and their mean is given. Such swings need the model's uniform layer, and may not be real.", "rev-vdW-DF2": 0.0, "r²SCAN+rVV10": 0.0, "optB88-vdW": 0.0, "RPBE": 25.0}, {"member": "N2H4", "note": "With shared crowding, 0 K. The precursor's own deposition leaves 0 K of rev-vdW-DF2's window if its carbon can also become graphite with no barrier. At 375 °C rev-vdW-DF2 favours solid C after Ir(MeCp)(chd), by 0.95 eV an atom. The model keeps such atoms on top, for another dose to remove, so a real film may be less pure, or that solid. As the precursor lands, a ligand already lets go of much of its hold on the metal, so its binding includes that, and its first barriers aren't those of the whole molecule. Whether a search finds such a form is partly chance, and can make similar precursors' binding differ by over 2 eV. The precursor's carbon has no sink in the model's main runs, so any that stays shuts the face, and limits the growth by assumption. A lack of deposition by the precursor alone, or a window's upper end, is therefore no sign that it's stable. Only bare C atoms and chains become graphite, so any other fragments can jam the face, and delay that by over 100 K. Such swings need the model's uniform layer, and may not be real.", "rev-vdW-DF2": 100.0, "r²SCAN+rVV10": 75.0, "optB88-vdW": 75.0, "RPBE": 100.0}, {"member": "NH3", "note": "With shared crowding, 0 K. The precursor's own deposition leaves 0 K of rev-vdW-DF2's window if its carbon can also become graphite with no barrier. At 400 °C rev-vdW-DF2 favours solid C after Ir(MeCp)(chd), by 0.93 eV an atom. The model keeps such atoms on top, for another dose to remove, so a real film may be less pure, or that solid. As the precursor lands, a ligand already lets go of much of its hold on the metal, so its binding includes that, and its first barriers aren't those of the whole molecule. Whether a search finds such a form is partly chance, and can make similar precursors' binding differ by over 2 eV. The precursor's carbon has no sink in the model's main runs, so any that stays shuts the face, and limits the growth by assumption. A lack of deposition by the precursor alone, or a window's upper end, is therefore no sign that it's stable. Only bare C atoms and chains become graphite, so any other fragments can jam the face, and delay that by over 100 K. At 350 to 375 °C in rev-vdW-DF2 the cycles don't settle, but swing, and their mean is given. Such swings need the model's uniform layer, and may not be real.", "rev-vdW-DF2": 50.0, "r²SCAN+rVV10": 25.0, "optB88-vdW": 50.0, "RPBE": 0.0}, {"member": "O2", "note": "With shared crowding, 0 K. The precursor's own deposition leaves 125 K of rev-vdW-DF2's window if its carbon can also become graphite with no barrier. At 300 °C rev-vdW-DF2 favours solid C after Ir(MeCp)(chd), by 0.81 eV an atom; and IrO2 after O2, by 0.42 eV an atom. The model keeps such atoms on top, for another dose to remove, so a real film may be less pure, or that solid. Its outcome depends on steps whose tops weren't found. As the precursor lands, a ligand already lets go of much of its hold on the metal, so its binding includes that, and its first barriers aren't those of the whole molecule. Whether a search finds such a form is partly chance, and can make similar precursors' binding differ by over 2 eV. The precursor's carbon has no sink in the model's main runs, so any that stays shuts the face, and limits the growth by assumption. A lack of deposition by the precursor alone, or a window's upper end, is therefore no sign that it's stable. Only bare C atoms and chains become graphite, so any other fragments can jam the face, and delay that by over 100 K. That rate is an upper bound, and the pressure can be several powers of ten off, so any etching, onset or end of growth there is unsure. At 175 °C in rev-vdW-DF2 the cycles don't settle, but swing, and their mean is given. Such swings need the model's uniform layer, and may not be real. Up to 400 °C the film is etched as IrO3 in only some functionals (400 °C in rev-vdW-DF2; 50 to 400 °C in RPBE), so that may be their error. At 50 °C that gas's vapour pressure is about 1e-21 Pa in rev-vdW-DF2, 1e-30 Pa in r²SCAN+rVV10, 1e-22 Pa in optB88-vdW and 1e2 Pa in RPBE.", "rev-vdW-DF2": 200.0, "r²SCAN+rVV10": 225.0, "optB88-vdW": 250.0, "RPBE": 0.0}, {"member": "O2 and then H2", "note": "The precursor's own deposition leaves 200 K of rev-vdW-DF2's window if its carbon can also become graphite with no barrier. At 250 °C rev-vdW-DF2 favours solid C after Ir(MeCp)(chd), by 0.97 eV an atom; and IrO2 after O2, by 0.47 eV an atom. The model keeps such atoms on top, for another dose to remove, so a real film may be less pure, or that solid. As the precursor lands, a ligand already lets go of much of its hold on the metal, so its binding includes that, and its first barriers aren't those of the whole molecule. Whether a search finds such a form is partly chance, and can make similar precursors' binding differ by over 2 eV. The precursor's carbon has no sink in the model's main runs, so any that stays shuts the face, and limits the growth by assumption. A lack of deposition by the precursor alone, or a window's upper end, is therefore no sign that it's stable. Only bare C atoms and chains become graphite, so any other fragments can jam the face, and delay that by over 100 K. That rate is an upper bound, and the pressure can be several powers of ten off, so any etching, onset or end of growth there is unsure. Up to 400 °C the film is etched as IrO3 in only some functionals (400 °C in rev-vdW-DF2; 50 to 400 °C in RPBE), so that may be their error. At 50 °C that gas's vapour pressure is about 1e-21 Pa in rev-vdW-DF2, 1e-30 Pa in r²SCAN+rVV10, 1e-22 Pa in optB88-vdW and 1e2 Pa in RPBE.", "rev-vdW-DF2": 275.0, "r²SCAN+rVV10": 250.0, "RPBE": 0.0}, {"member": "O3", "note": "With shared crowding, 0 K. The precursor's own deposition leaves 125 K of rev-vdW-DF2's window if its carbon can also become graphite with no barrier. At 300 °C rev-vdW-DF2 favours solid C after Ir(MeCp)(chd), by 0.81 eV an atom; and IrO2 after O3, by 0.43 eV an atom. The model keeps such atoms on top, for another dose to remove, so a real film may be less pure, or that solid. Its outcome depends on steps whose tops weren't found. As the precursor lands, a ligand already lets go of much of its hold on the metal, so its binding includes that, and its first barriers aren't those of the whole molecule. Whether a search finds such a form is partly chance, and can make similar precursors' binding differ by over 2 eV. The precursor's carbon has no sink in the model's main runs, so any that stays shuts the face, and limits the growth by assumption. A lack of deposition by the precursor alone, or a window's upper end, is therefore no sign that it's stable. Only bare C atoms and chains become graphite, so any other fragments can jam the face, and delay that by over 100 K. That rate is an upper bound, and the pressure can be several powers of ten off, so any etching, onset or end of growth there is unsure. At 175 °C in rev-vdW-DF2 the cycles don't settle, but swing, and their mean is given. Such swings need the model's uniform layer, and may not be real. Up to 400 °C the film is etched as IrO3 in only some functionals (400 °C in rev-vdW-DF2; 50 to 400 °C in RPBE), so that may be their error. At 50 °C that gas's vapour pressure is about 1e-21 Pa in rev-vdW-DF2, 1e-30 Pa in r²SCAN+rVV10, 1e-22 Pa in optB88-vdW and 1e2 Pa in RPBE.", "rev-vdW-DF2": 200.0, "r²SCAN+rVV10": 250.0, "optB88-vdW": 250.0, "RPBE": 0.0}, {"member": "O3 and then H2", "note": "The precursor's own deposition leaves 200 K of rev-vdW-DF2's window if its carbon can also become graphite with no barrier. At 250 °C rev-vdW-DF2 favours solid C after Ir(MeCp)(chd), by 0.97 eV an atom; and IrO2 after O3, by 0.47 eV an atom. The model keeps such atoms on top, for another dose to remove, so a real film may be less pure, or that solid. As the precursor lands, a ligand already lets go of much of its hold on the metal, so its binding includes that, and its first barriers aren't those of the whole molecule. Whether a search finds such a form is partly chance, and can make similar precursors' binding differ by over 2 eV. The precursor's carbon has no sink in the model's main runs, so any that stays shuts the face, and limits the growth by assumption. A lack of deposition by the precursor alone, or a window's upper end, is therefore no sign that it's stable. Only bare C atoms and chains become graphite, so any other fragments can jam the face, and delay that by over 100 K. That rate is an upper bound, and the pressure can be several powers of ten off, so any etching, onset or end of growth there is unsure. Up to 400 °C the film is etched as IrO3 in only some functionals (400 °C in rev-vdW-DF2; 50 to 400 °C in RPBE), so that may be their error. At 50 °C that gas's vapour pressure is about 1e-21 Pa in rev-vdW-DF2, 1e-30 Pa in r²SCAN+rVV10, 1e-22 Pa in optB88-vdW and 1e2 Pa in RPBE.", "rev-vdW-DF2": 275.0, "r²SCAN+rVV10": 250.0, "RPBE": 0.0}]}]}